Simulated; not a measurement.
{"subject": "a clean grain boundary", "material": "TiC (rock salt)", "boundary": "Σ9 (114)[1-10] symmetric tilt boundary", "method": "Plane-wave PAW DFT in our DFT code, at 0 K, without vibrations or spin–orbit coupling. The cell is a periodic bicrystal of 96 atoms, with two equivalent boundaries about 13 Å apart. r²SCAN relaxed its atoms (to 0.01 eV/Å, from a shaken start in place of the program's test for saddles) and its third vector, with the other two held at r²SCAN's bulk lattice. The boundary's energy is the bicrystal's excess over the perfect crystal, on the same k-points in the plane. The work of separation is the energy to part one boundary into two faces in the same repeat, so it has no plastic work and no larger reconstruction. The faces are as the cut leaves them, and may keep part of the boundary. r²SCAN relaxed the faces on a coarser mesh, and their energy is on the bicrystal's. The values in PBEsol and RPBE are single points on r²SCAN's structures, scaled evenly to each method's own bulk volume. The bicrystal's mesh has 84 k-points, a Gaussian smearing of 0.15 eV is extrapolated to none, and the smooth cutoff's middle is 450 eV in r²SCAN, 450 eV in PBEsol and 450 eV in RPBE. The search for lower electronic states was on for these energies.", "search": "Potentials only proposed the structures. 1,460 trials, many with annealing, varied the grains' slide and the boundary's number of atoms, in repeats of up to 2 coincidence cells, at the crystal's own composition. Most ran on the learned potential NEP89, and the learned potential PET-MAD ranked the best. The first two searches, which were independent, ended on the same energy. r²SCAN relaxed 3 candidates, and this is the lowest that ended soundly, or the simplest within 0.003 J/m² plus 0.7% of it. The cut is the weakest that the potential found among 78 flat and wavy ones.", "lab_check": "Our energies of conducting compounds' boundaries have no lab check, as we found no usable measurement.", "our_tests": "These are of samples from all our crystals. Of 62 boundaries searched again, about three times as long and from other seeds, 4 fell by 3 to 5% in energy and no other by over 1%. In 30, grains 1.7 times as thick changed the energy by 1.3% on average (at most 6.5%), and the excess volume by 0.03 Å (10% of its mean). Relaxing 13 again, with no symmetry and the program's own tolerances and test for saddles, left 12 within 0.5%, while one grain of the other transformed. On six, VASP's r²SCAN was within 3% of our DFT code's in the work of separation, and in the energy within 4%, or 0.003 J/m² for a twin of 0.02.", "doubts": ["Its work of separation is an upper bound, as a larger repeat or a further search may find a weaker cut."], "geometry": {"relation": "The upper grain is the lower one turned by 180° about the boundary's normal.", "disorientation_deg": 38.9, "lower_grain's_directions": {"x": "[1-10]", "y": "[22-1]"}, "r²SCAN_lattice_constants_A": [4.328, 4.328, 4.328], "in_series": ["symmetric tilt about [1-10], at 38.9° (the tilt angle, which is 0° on (001))", "the misorientation of the (114) twin, on other planes through [1-10], at 0.0° (the plane's inclination to (114))"]}, "boundary_energy_J_m2": {"r²SCAN": 1.845, "PBEsol": 1.808, "RPBE": 1.528}, "work_of_separation_J_m2": {"r²SCAN": 3.54, "PBEsol": 3.79, "RPBE": 2.85}, "agreement": "The methods agree on the sign of the boundary's energy, and span 17% of r²SCAN's value. The methods agree on the sign of the work of separation, and span 27% of r²SCAN's value.", "r²SCAN_plain_faces": {"about": "r²SCAN relaxed the perfect crystal's slab, 14 Å thick or more and in its smallest repeat, at the flat cut on this plane that the potential found weakest. Where the grains' planes differ, it's the mean of their two slabs. They weren't rebuilt, and here lie well above the faces that the boundary's own cut leaves. The work to those faces is the work of that cleaving less the boundary's energy.", "work_of_cleaving_the_perfect_crystal_J_m2": 6.77, "work_of_separation_to_those_faces_J_m2": 4.92}, "r²SCAN_form": {"about": "A bond joins unlike atoms within 2.7 Å, so any between like atoms go uncounted. An atom is disturbed if its nearest shells, of twelve or more atoms, lie, as a root mean square, over a tenth of the shortest bond from their places in either grain. A hole's radius is the distance from its middle to the nearest nucleus. Counts are for one boundary.", "excess_volume_A3_per_A2": 0.28, "repeat_in_coincidence_cells": 1, "repeat's_area_A2": 39.7, "the_boundary's_plane_is": "a glide plane", "disturbed_atoms_per_nm2": 55.4, "net_bonds_missing_per_nm2": 20.1, "bonds_cut_in_separation_per_nm2": 15.1, "shortest_distances_A": {"bicrystal": {"C–C": 1.4, "C–Ti": 2.02, "Ti–Ti": 2.85}, "bulk": {"C–C": 3.06, "C–Ti": 2.16, "Ti–Ti": 3.06}}, "roomiest_hole's_radius_A": {"bicrystal": 2.07, "bulk": 1.87}}, "r²SCAN_sites": {"about": "The 12 most disturbed of the boundary's unlike sites, and then the bulk's.", "columns": ["element", "height_over_the_boundary_A", "in_each_repeat", "bonds", "shortest_bond_A", "mean_bond_A", "voronoi_volume_A3", "bader_charge_e"], "rows": [["C", 0.71, 2, 4, 2.23, 2.31, 11.3, -1.15], ["Ti", 1.13, 2, 4, 2.03, 2.05, 11.3, 1.58], ["Ti", 0.55, 2, 5, 2.02, 2.15, 11.2, 1.59], ["C", 1.72, 2, 5, 2.23, 2.26, 9.5, -1.25], ["C", 0.93, 2, 6, 2.07, 2.13, 9.7, -1.91], ["Ti", 2.48, 2, 7, 2.08, 2.23, 10.6, 1.68], ["C", 1.4, 2, 5, 2.03, 2.14, 11.6, -1.82], ["Ti", 1.33, 2, 5, 2.11, 2.18, 11.7, 1.77], ["C", 3.0, 2, 6, 2.06, 2.14, 9.7, -1.87], ["Ti", 2.08, 2, 5, 2.05, 2.13, 11.0, 1.74], ["C", 2.46, 2, 6, 2.02, 2.14, 9.8, -1.87], ["C", 3.36, 2, 6, 2.11, 2.17, 10.1, -1.83], ["Ti", "bulk", null, 6, 2.16, 2.16, 10.1, 1.79], ["C", "bulk", null, 6, 2.16, 2.16, 10.1, -1.79]]}, "r²SCAN_other_forms": [{"repeat_in_coincidence_cells": 1, "boundary_energy_J_m2": 2.068, "excess_volume_A3_per_A2": 0.35}, {"repeat_in_coincidence_cells": 1, "boundary_energy_J_m2": 2.138, "excess_volume_A3_per_A2": 0.41}], "r²SCAN_structure": {"about": "The relaxed bicrystal, in Cartesian Å. One boundary lies at z = 12.53, and the other at about 0.", "cell": [[3.06, 0.0, 0.0], [0.0, 12.983, 0.0], [0.0, 0.0, 25.051]], "atoms": ["Ti 0.77 9.26 0.55", "C 2.30 1.75 0.71", "C 2.30 10.71 0.93", "Ti 2.30 4.49 1.13", "Ti 0.77 12.14 1.33", "C 0.77 5.80 1.40", "C 2.30 0.78 1.72", "Ti 2.30 7.17 2.08", "C 0.77 8.59 2.46", "Ti 0.77 2.21 2.48", "Ti 2.30 10.07 2.98", "C 2.30 3.62 3.00", "C 0.77 11.55 3.36", "Ti 0.77 5.05 3.59", "Ti 2.30 0.01 3.88", "C 2.30 6.50 4.02", "C 0.77 1.44 4.42", "Ti 0.77 7.93 4.56", "C 2.30 9.37 5.00", "Ti 2.30 2.88 5.01", "Ti 0.77 10.82 5.46", "C 0.77 4.33 5.53", "C 2.30 12.27 5.94", "Ti 2.30 5.78 6.09", "Ti 0.77 0.71 6.43", "C 0.77 7.21 6.59", "C 2.30 2.16 7.00", "Ti 2.30 8.66 7.07", "Ti 0.77 3.61 7.52", "C 0.77 10.10 7.52", "Ti 2.30 11.54 7.96", "C 2.30 5.05 8.11", "C 0.77 12.98 8.51", "Ti 0.77 6.48 8.64", "Ti 2.30 1.44 8.93", "C 2.30 7.93 9.17", "C 0.77 2.87 9.53", "Ti 0.77 9.40 9.54", "Ti 2.30 4.28 10.04", "C 2.30 10.88 10.06", "Ti 0.77 12.30 10.44", "C 0.77 5.71 10.81", "C 2.30 0.69 11.13", "Ti 2.30 7.33 11.19", "Ti 0.77 2.00 11.40", "C 0.77 8.76 11.60", "C 0.77 4.74 11.81", "Ti 2.30 10.22 11.97", "Ti 2.30 3.72 13.08", "C 0.77 11.23 13.24", "C 0.77 2.27 13.45", "Ti 0.77 8.49 13.65", "Ti 2.30 0.84 13.86", "C 2.30 7.18 13.92", "C 0.77 12.20 14.24", "Ti 0.77 5.81 14.61", "C 2.30 4.39 14.99", "Ti 2.30 10.78 15.01", "Ti 0.77 2.91 15.51", "C 0.77 9.36 15.52", "C 2.30 1.43 15.88", "Ti 2.30 7.94 16.12", "Ti 0.77 12.97 16.41", "C 0.77 6.49 16.55", "C 2.30 11.54 16.94", "Ti 2.30 5.05 17.09", "C 0.77 3.61 17.53", "Ti 0.77 10.10 17.53", "Ti 2.30 2.17 17.98", "C 2.30 8.65 18.05", "C 0.77 0.72 18.46", "Ti 0.77 7.20 18.62", "Ti 2.30 12.28 18.96", "C 2.30 5.78 19.12", "C 0.77 10.82 19.52", "Ti 0.77 4.33 19.59", "Ti 2.30 9.37 20.05", "C 2.30 2.88 20.05", "Ti 0.77 1.44 20.49", "C 0.77 7.93 20.63", "C 2.30 0.01 21.03", "Ti 2.30 6.50 21.17", "Ti 0.77 11.54 21.46", "C 0.77 5.06 21.69", "C 2.30 10.11 22.05", "Ti 2.30 3.58 22.07", "Ti 0.77 8.70 22.57", "C 0.77 2.10 22.59", "Ti 2.30 0.68 22.97", "C 2.30 7.27 23.33", "C 0.77 12.29 23.65", "Ti 0.77 5.65 23.72", "Ti 2.30 10.98 23.92", "C 2.30 4.22 24.12", "C 2.30 8.25 24.34", "Ti 0.77 2.77 24.50"]}, "notes_on_the_results": {"doubts": ["In r²SCAN, PBEsol and RPBE the cleaved cell is spin-polarised."]}, "run_times": ["search for the boundary's low forms, on the learned potential NEP89 (in LAMMPS) and the learned potential PET-MAD, 2 runs: 1,018 to 1,055 s each on 16 vCPUs (AMD EPYC, Intel Xeon).", "r²SCAN relaxation of the bulk, in our DFT code (2 atoms): 14 s on 16 vCPUs (AMD EPYC).", "r²SCAN relaxation of one form of the boundary, with single points of it and of the perfect crystal, in our DFT code, 3 runs (92 to 100 atoms): 232 to 285 s each on 16 vCPUs (AMD EPYC, Intel Xeon).", "r²SCAN single points of the bicrystal and the perfect crystal, in our DFT code (50 atoms): 2,986 s on 16 vCPUs (Intel Xeon).", "search for the weakest cut, on the learned potential PET-MAD (96 atoms): 81 s on 16 vCPUs (AMD EPYC).", "r²SCAN relaxation and single point of the cleaved cell, in our DFT code (96 atoms): 1,253 s on 32 vCPUs (AMD EPYC).", "PBEsol relaxation of the bulk, in our DFT code (2 atoms): 14 s on 16 vCPUs (AMD EPYC).", "PBEsol single points of the bicrystal and the perfect crystal, in our DFT code (50 atoms): 29 s on one H100.", "PBEsol single point of the cleaved cell, in our DFT code (96 atoms): 35 s on one H100.", "RPBE relaxation of the bulk, in our DFT code (2 atoms): 12 s on 16 vCPUs (AMD EPYC).", "RPBE single points of the bicrystal and the perfect crystal, in our DFT code (50 atoms): 867 s on 16 vCPUs (Intel Xeon).", "RPBE single point of the cleaved cell, in our DFT code (96 atoms): 26 s on one H100.", "r²SCAN single points of the bicrystal and the perfect crystal, in our DFT code, 2 runs (92 to 100 atoms): 40 to 61 s each on one H100.", "search for the perfect crystal's weakest flat cut, on the learned potential PET-MAD (56 atoms): 32 s on 8 vCPUs (AMD EPYC).", "r²SCAN relaxation and single point of the cleaved cell, in our DFT code (56 atoms): 3,508 s on 16 vCPUs (Intel Xeon)."]}